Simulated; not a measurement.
{"material": "Fm-3m CrN(100) on Pm-3m TlBr(110)", "family": "junctions of semiconductors and insulators", "design": {"substrate": "TlBr", "film": "CrN", "fit": 1}, "method": "One abrupt interface between two stoichiometric slabs in vacuum, at 0 K, with the film strained to the substrate. Indices are on the axes of each space group's standard setting. Each crystal was relaxed beforehand in r²SCAN+rVV10 in VASP. The learned potential PET-MAD ranked its faces and endings, and with D3 chose the arrangement, and but for magnetic metals and some other magnets set the film's thinning and inner displacements and each slab's far face, which DFT holds as they are. r²SCAN+rVV10 in our DFT code (PAW, 480 eV, dipole correction) relaxed up to 6 Å on each side of the interface, and the same atoms of each slab alone, for up to three pairs of endings. The values are those of the pair with the highest work of separation less the cost of its two cuts, which is the potential's less what the bare slabs gain in DFT. Band edges are those of the unstrained bulk crystals in HSE06, plus any spin–orbit shift, lined up by the atoms' potentials in each slab's middle, and followed to the interface along any field there. The spin–orbit shifts of TlBr are HSE06's own, on that build. They're how far the whole zone's edges move, against the mean potential, when the coupling is turned on.", "check_against_measurements": {"summary": "The valence offsets were compared with published measurements on 103 pairs, whatever face was measured, and the conduction offsets on 40, many of them derived from measured gaps. They were 0.91 and 0.93 eV off (root mean square). Half of the valence offsets were within 0.38 eV, but 19 missed by over 1 eV, and the worst by 3.9 eV. Sorted afterwards, those with a face that is said to be made neutral by a partly filled plane, or with a warning of a field, did no better than predicting no change, and those with a gap of over 6 eV were about 1.2 eV off. The work and the dipole are unchecked. About a fifth of the library was added after this comparison: most of its magnets, ordered alloys and semimetals, every crystal of over 24 atoms, and those with Pr, Nd or a noble gas.", "properties": {"valence offset": {"bar": "missed, with a mean error in a change of 0.92 eV, against a bar of 0.35 and 1.76 for predicting no change", "least_change_taken_as_resolved": "0.95 eV"}, "conduction offset": {"bar": "missed, with a mean error in a change of 0.70 eV, against a bar of 0.35 and 1.42 for predicting no change", "least_change_taken_as_resolved": "0.95 eV"}}}, "known_limit": "Our DFT code often warns that a k-mesh, which is shifted off Γ, lacks the crystal's symmetry. For 107 bulk crystals with that warning, the HSE06 gaps were within 0.1 eV of VASP's. Its effect on the slabs is untested.", "warnings": ["Real CrN has another antiferromagnetic order than this one.", "HSE06 can miss a magnet's gap by over 1 eV. It makes those of iron(III)'s and chromium(III)'s oxides too wide, and those of manganese(II)'s compounds too narrow.", "Nothing tests how far the two crystals would react in time, or whether this interface could be grown. Other faces, endings or oxygen contents can give very different values."], "caution": "Some of these results are doubtful; see the notes after them.", "substrate": {"formula": "TlBr", "space_group": "Pm-3m", "lattice_lengths_A": [3.952, 3.952, 3.952], "face": "(110)", "cells_in_the_ending": 1, "outer_planes_before_relaxing": "TlBr, TlBr at 2.8 Å", "on_the_relaxed_bare_face": "each element's outermost atom lies at a depth of 0.0 Å for Br and 0.1 Å for Tl", "hse06_gap_eV": 1.81, "r2scan_rvv10_gap_without_spin_orbit_coupling_eV": 2.19, "spin_orbit_coupling_included": true, "bare_ionisation_energy_eV": 5.89, "bare_electron_affinity_eV": 4.09}, "film": {"formula": "CrN", "space_group": "Fm-3m", "lattice_lengths_A": [4.15, 4.15, 4.15], "face": "(100)", "cells_in_the_ending": 1, "outer_planes_before_relaxing": "Cr₂N₂, Cr₂N₂ at 2.1 Å", "on_the_relaxed_bare_face": "each element's outermost atom lies at a depth of 0.0 Å for N and 0.1 Å for Cr", "space_group_note": "The group is that without the spins. The cell was relaxed in a magnetic order of lower symmetry.", "note": "The lattice lengths are the unstrained crystal's, and the bare levels the strained film's.", "hse06_gap_eV": 1.6, "r2scan_rvv10_gap_without_spin_orbit_coupling_eV": 0.29, "spin_orbit_coupling_included": false, "bare_ionisation_energy_eV": 4.83, "bare_electron_affinity_eV": 3.23}, "fit": "4 cells of CrN(100) on 3 of TlBr(110), with [01-1] along [1-10], in 66.3 Å² and 218 atoms; the film is strained by −0.7% and −3.0% in the plane and +2.1% along its normal", "values": {"valence_offset_eV": 1.0, "conduction_offset_eV": 0.8, "work_of_separation_J_per_m2": 0.68, "shortest_distance_across_A": 2.69, "interface_dipole_eV": -0.03, "alignment": "staggered (type II), with the lower conduction edge in TlBr and the higher valence edge in CrN"}, "standard_errors": {}, "definitions": {"valence_offset_eV": "The film's valence edge less the substrate's.", "conduction_offset_eV": "The film's conduction edge less the substrate's.", "work_of_separation_J_per_m2": "The energy to part the interface into two relaxed slabs, with the film still strained.", "shortest_distance_across_A": "The shortest distance between an atom of the substrate and one of the film.", "interface_dipole_eV": "How far joining raises the film's levels against the substrate's, from where a common vacuum level puts them."}, "search": ["the learned potential PET-MAD, with D3's dispersion, relaxed 32 placings, and has a work of separation of 0.56 J/m² for this one", "TlBr ends, before relaxing and in one cell of its face, in TlBr, TlBr at 2.8 Å", "CrN ends, before relaxing and in one cell of its face, in Cr₂N₂, Cr₂N₂ at 2.1 Å", "the potential has no spin, and was given Al in place of Cr", "in the search, magnetic CrN kept its bulk's structure throughout"], "other_endings": [], "bonding": "shortest distance across 2.69 Å (Cr–Br, the film's atom first); contacts within 1.17 times their covalent radii and 0.7 Å of both atoms' shortest: Cr–Br 3.0 per nm² at 2.69–2.75 Å, Cr–Tl 6.0 per nm² at 2.98–3.22 Å", "magnetism": ["bulk CrN is antiferromagnetic, with 2.8 µB on Cr, which came lowest from 3 collinear starts in VASP's r²SCAN before it was relaxed, by 23 meV for each magnetic atom; longer and non-collinear orders weren't tried, and the real crystal's may differ", "in our DFT code's spheres, which differ from VASP's, its magnetic atoms nearest the interface have 2.2 to 2.4 µB on Cr, against 2.3 µB on Cr at the bare face; inside the slab they have 2.3 µB on Cr", "CrN's cells are counted as magnetic ones, and its slab's moments needn't cancel", "with spins started as in the bulk, the joined cell has 0.0 µB, and its parts 0.0"], "moments_of_the_structures_atoms_bohr_magnetons": [-0.0, -0.0, -0.0, -0.0, -0.0, -0.0, -0.0, -0.0, -0.0, -0.0, -0.0, -0.0, -0.02, -0.01, -0.0, -0.0, -0.0, -0.0, -0.0, -0.0, -0.0, -0.0, -0.0, -0.0, -0.0, 0.0, -0.0, -0.01, -0.0, -0.0, -0.0, -0.0, -0.0, -0.0, -0.0, -0.0, -0.0, -0.0, -0.0, -0.0, -0.01, -0.01, 2.36, -0.01, -2.36, 0.01, 2.3, 0.04, -2.3, -0.04, 2.32, -0.0, -2.32, 0.0, 2.32, -0.0, -2.32, 0.0, 2.32, 0.0, -2.32, -0.0, 2.32, 0.0, -2.32, 0.0, 2.32, 0.0, -2.32, -0.0, 2.31, 0.01, -2.31, -0.0, 2.29, 0.0, -2.3, 0.0, 2.25, -0.02, -2.26, 0.03, 2.28, 0.0, -2.22, 0.0, 2.36, -0.01, -2.36, 0.01, 2.3, 0.04, -2.3, -0.04, 2.32, -0.0, -2.32, 0.0, 2.32, -0.0, -2.32, 0.0, 2.32, 0.0, -2.32, -0.0, 2.32, 0.0, -2.32, 0.0, 2.32, 0.0, -2.32, -0.0, 2.31, 0.01, -2.31, -0.0, 2.3, 0.0, -2.3, 0.0, 2.26, -0.01, -2.27, 0.03, 2.34, 0.01, -2.27, 0.0, 2.36, -0.01, -2.36, 0.01, 2.3, 0.04, -2.3, -0.04, 2.32, -0.0, -2.32, 0.0, 2.32, -0.0, -2.32, 0.0, 2.32, 0.0, -2.32, -0.0, 2.32, 0.0, -2.32, 0.0, 2.32, 0.0, -2.32, -0.0, 2.31, 0.01, -2.31, -0.0, 2.29, 0.0, -2.3, 0.0, 2.25, -0.02, -2.26, 0.03, 2.35, 0.01, -2.29, 0.0, 2.36, -0.01, -2.36, 0.01, 2.3, 0.04, -2.3, -0.04, 2.32, -0.0, -2.32, 0.0, 2.32, -0.0, -2.32, 0.0, 2.32, 0.0, -2.32, -0.0, 2.32, 0.0, -2.32, 0.0, 2.32, 0.0, -2.32, -0.0, 2.3, 0.01, -2.3, -0.0, 2.29, 0.0, -2.3, 0.0, 2.25, -0.03, -2.25, 0.03, 2.32, -0.0, -2.24, 0.01], "structure": {"cell_A": [[0.0, 5.589, 0.0], [-11.857, 0.0, 0.0], [0.0, 0.0, 56.0]], "symbols": "Tl Br Tl Br Tl Br Tl Br Tl Br Tl Br Tl Br Tl Br Tl Br Tl Br Tl Br Tl Br Tl Br Tl Br Tl Br Tl Br Tl Br Tl Br Tl Br Tl Br Tl Br Cr N Cr N Cr N Cr N Cr N Cr N Cr N Cr N Cr N Cr N Cr N Cr N Cr N Cr N Cr N Cr N Cr N Cr N Cr N Cr N Cr N Cr N Cr N Cr N Cr N Cr N Cr N Cr N Cr N Cr N Cr N Cr N Cr N Cr N Cr N Cr N Cr N Cr N Cr N Cr N Cr N Cr N Cr N Cr N Cr N Cr N Cr N Cr N Cr N Cr N Cr N Cr N Cr N Cr N Cr N Cr N Cr N Cr N Cr N Cr N Cr N Cr N Cr N Cr N Cr N Cr N Cr N Cr N Cr N Cr N Cr N Cr N Cr N Cr N Cr N Cr N Cr N Cr N Cr N Cr N Cr N Cr N Cr N Cr N Cr N Cr N Cr N Cr N", "substrate_atoms": 42, "positions_from_the_learned_potential_A": [[-7.92, 5.58, 7.51], [-5.95, 2.8, 7.52], [-7.91, 2.8, 10.26], [-5.94, 0.0, 10.25], [-7.9, 0.0, 13.14], [-5.93, 2.79, 13.14], [-7.9, 2.79, 15.93], [-5.93, 0.0, 15.93], [-7.9, 0.0, 18.72], [-5.93, 2.79, 18.72], [-7.89, 2.8, 21.6], [-5.89, 0.02, 21.61], [-7.9, 0.01, 24.29], [-6.01, 2.83, 24.32], [-3.97, 5.58, 7.51], [-1.99, 2.8, 7.52], [-3.96, 2.8, 10.26], [-1.99, 0.0, 10.25], [-3.95, 0.0, 13.14], [-1.98, 2.79, 13.14], [-3.95, 2.79, 15.93], [-1.98, 0.0, 15.93], [-3.95, 0.0, 18.72], [-1.98, 2.79, 18.72], [-3.93, 2.81, 21.53], [-1.99, 0.02, 21.56], [-3.94, 0.02, 24.24], [-1.9, 2.82, 24.19], [-0.02, 5.58, 7.51], [-9.9, 2.8, 7.52], [-0.01, 2.8, 10.26], [-9.89, 0.0, 10.25], [0.0, 0.0, 13.14], [-9.88, 2.79, 13.14], [0.0, 2.79, 15.93], [-9.88, 0.0, 15.93], [0.0, 0.0, 18.72], [-9.88, 2.79, 18.72], [-0.0, 2.8, 21.54], [-9.88, 0.02, 21.64], [-11.82, 5.58, 24.27], [-9.82, 2.83, 24.41], [-6.66, 4.65, 48.49], [-5.18, 0.46, 48.49], [-6.66, 1.85, 48.49], [-5.18, 3.25, 48.49], [-5.18, 0.56, 46.37], [-6.66, 1.96, 46.37], [-5.18, 3.35, 46.37], [-6.66, 4.75, 46.37], [-6.66, 2.06, 44.26], [-5.18, 3.45, 44.26], [-6.66, 4.85, 44.26], [-5.18, 0.66, 44.26], [-5.18, 3.55, 42.14], [-6.66, 4.95, 42.14], [-5.18, 0.76, 42.14], [-6.66, 2.16, 42.14], [-6.66, 5.05, 40.03], [-5.18, 0.86, 40.03], [-6.66, 2.26, 40.03], [-5.18, 3.66, 40.03], [-5.18, 0.96, 37.91], [-6.66, 2.36, 37.91], [-5.18, 3.76, 37.91], [-6.66, 5.15, 37.91], [-6.66, 2.46, 35.8], [-5.18, 3.86, 35.8], [-6.66, 5.26, 35.8], [-5.18, 1.06, 35.8], [-5.18, 3.96, 33.68], [-6.66, 5.36, 33.68], [-5.18, 1.16, 33.68], [-6.66, 2.56, 33.68], [-6.66, 5.46, 31.57], [-5.18, 1.27, 31.57], [-6.66, 2.66, 31.57], [-5.18, 4.06, 31.57], [-5.18, 1.37, 29.45], [-6.66, 2.76, 29.45], [-5.18, 4.16, 29.45], [-6.66, 5.56, 29.45], [-3.7, 2.87, 27.34], [-5.18, 4.26, 27.34], [-3.7, 0.07, 27.34], [-5.18, 1.47, 27.34], [-9.62, 4.65, 48.49], [-8.14, 0.46, 48.49], [-9.62, 1.85, 48.49], [-8.14, 3.25, 48.49], [-8.14, 0.56, 46.37], [-9.62, 1.96, 46.37], [-8.14, 3.35, 46.37], [-9.62, 4.75, 46.37], [-9.62, 2.06, 44.26], [-8.14, 3.45, 44.26], [-9.62, 4.85, 44.26], [-8.14, 0.66, 44.26], [-8.14, 3.55, 42.14], [-9.62, 4.95, 42.14], [-8.14, 0.76, 42.14], [-9.62, 2.16, 42.14], [-9.62, 5.05, 40.03], [-8.14, 0.86, 40.03], [-9.62, 2.26, 40.03], [-8.14, 3.66, 40.03], [-8.14, 0.96, 37.91], [-9.62, 2.36, 37.91], [-8.14, 3.76, 37.91], [-9.62, 5.15, 37.91], [-9.62, 2.46, 35.8], [-8.14, 3.86, 35.8], [-9.62, 5.26, 35.8], [-8.14, 1.06, 35.8], [-8.14, 3.96, 33.68], [-9.62, 5.36, 33.68], [-8.14, 1.16, 33.68], [-9.62, 2.56, 33.68], [-9.62, 5.46, 31.57], [-8.14, 1.27, 31.57], [-9.62, 2.66, 31.57], [-8.14, 4.06, 31.57], [-8.14, 1.37, 29.45], [-9.62, 2.76, 29.45], [-8.14, 4.16, 29.45], [-9.62, 5.56, 29.45], [-6.66, 2.87, 27.34], [-8.14, 4.26, 27.34], [-6.66, 0.07, 27.34], [-8.14, 1.47, 27.34], [-0.73, 4.65, 48.49], [-11.11, 0.46, 48.49], [-0.73, 1.85, 48.49], [-11.11, 3.25, 48.49], [-11.11, 0.56, 46.37], [-0.73, 1.96, 46.37], [-11.11, 3.35, 46.37], [-0.73, 4.75, 46.37], [-0.73, 2.06, 44.26], [-11.11, 3.45, 44.26], [-0.73, 4.85, 44.26], [-11.11, 0.66, 44.26], [-11.11, 3.55, 42.14], [-0.73, 4.95, 42.14], [-11.11, 0.76, 42.14], [-0.73, 2.16, 42.14], [-0.73, 5.05, 40.03], [-11.11, 0.86, 40.03], [-0.73, 2.26, 40.03], [-11.11, 3.66, 40.03], [-11.11, 0.96, 37.91], [-0.73, 2.36, 37.91], [-11.11, 3.76, 37.91], [-0.73, 5.15, 37.91], [-0.73, 2.46, 35.8], [-11.11, 3.86, 35.8], [-0.73, 5.26, 35.8], [-11.11, 1.06, 35.8], [-11.11, 3.96, 33.68], [-0.73, 5.36, 33.68], [-11.11, 1.16, 33.68], [-0.73, 2.56, 33.68], [-0.73, 5.46, 31.57], [-11.11, 1.27, 31.57], [-0.73, 2.66, 31.57], [-11.11, 4.06, 31.57], [-11.11, 1.37, 29.45], [-0.73, 2.76, 29.45], [-11.11, 4.16, 29.45], [-0.73, 5.56, 29.45], [-9.62, 2.87, 27.34], [-11.11, 4.26, 27.34], [-9.62, 0.07, 27.34], [-11.11, 1.47, 27.34], [-3.7, 4.65, 48.49], [-2.21, 0.46, 48.49], [-3.7, 1.85, 48.49], [-2.21, 3.25, 48.49], [-2.21, 0.56, 46.37], [-3.7, 1.96, 46.37], [-2.21, 3.35, 46.37], [-3.7, 4.75, 46.37], [-3.7, 2.06, 44.26], [-2.21, 3.45, 44.26], [-3.7, 4.85, 44.26], [-2.21, 0.66, 44.26], [-2.21, 3.55, 42.14], [-3.7, 4.95, 42.14], [-2.21, 0.76, 42.14], [-3.7, 2.16, 42.14], [-3.7, 5.05, 40.03], [-2.21, 0.86, 40.03], [-3.7, 2.26, 40.03], [-2.21, 3.66, 40.03], [-2.21, 0.96, 37.91], [-3.7, 2.36, 37.91], [-2.21, 3.76, 37.91], [-3.7, 5.15, 37.91], [-3.7, 2.46, 35.8], [-2.21, 3.86, 35.8], [-3.7, 5.26, 35.8], [-2.21, 1.06, 35.8], [-2.21, 3.96, 33.68], [-3.7, 5.36, 33.68], [-2.21, 1.16, 33.68], [-3.7, 2.56, 33.68], [-3.7, 5.46, 31.57], [-2.21, 1.27, 31.57], [-3.7, 2.66, 31.57], [-2.21, 4.06, 31.57], [-2.21, 1.37, 29.45], [-3.7, 2.76, 29.45], [-2.21, 4.16, 29.45], [-3.7, 5.56, 29.45], [-0.73, 2.87, 27.34], [-2.21, 4.26, 27.34], [-0.73, 0.07, 27.34], [-2.21, 1.47, 27.34]], "relaxed_positions_A": [[-7.92, 5.58, 7.51], [-5.95, 2.8, 7.52], [-7.91, 2.8, 10.26], [-5.94, 0.0, 10.25], [-7.9, 0.0, 13.14], [-5.93, 2.79, 13.14], [-7.9, 2.79, 15.93], [-5.93, 0.0, 15.93], [-7.9, 0.0, 18.72], [-5.93, 2.79, 18.72], [-7.91, 2.82, 21.53], [-5.91, 0.02, 21.54], [-7.98, 0.06, 24.36], [-6.09, 2.84, 24.31], [-3.97, 5.58, 7.51], [-1.99, 2.8, 7.52], [-3.96, 2.8, 10.26], [-1.99, 0.0, 10.25], [-3.95, 0.0, 13.14], [-1.98, 2.79, 13.14], [-3.95, 2.79, 15.93], [-1.98, 0.0, 15.93], [-3.95, 0.0, 18.72], [-1.98, 2.79, 18.72], [-3.93, 2.81, 21.49], [-2.0, 0.02, 21.5], [-4.03, 0.03, 24.21], [-1.9, 2.84, 24.21], [-0.02, 5.58, 7.51], [-9.9, 2.8, 7.52], [-0.01, 2.8, 10.26], [-9.89, 0.0, 10.25], [0.0, 0.0, 13.14], [-9.88, 2.79, 13.14], [0.0, 2.79, 15.93], [-9.88, 0.0, 15.93], [0.0, 0.0, 18.72], [-9.88, 2.79, 18.72], [-0.02, 2.82, 21.51], [-9.9, 0.02, 21.51], [-11.75, 5.64, 24.28], [-9.85, 2.84, 24.32], [-6.66, 4.6, 48.1], [-5.17, 0.41, 48.1], [-6.66, 1.81, 48.1], [-5.17, 3.21, 48.1], [-5.17, 0.51, 45.99], [-6.66, 1.91, 45.99], [-5.17, 3.31, 45.99], [-6.66, 4.7, 45.99], [-6.66, 2.01, 43.87], [-5.17, 3.41, 43.87], [-6.66, 4.81, 43.87], [-5.17, 0.61, 43.87], [-5.17, 3.51, 41.76], [-6.66, 4.91, 41.76], [-5.17, 0.71, 41.76], [-6.66, 2.11, 41.76], [-6.66, 5.01, 39.64], [-5.17, 0.82, 39.64], [-6.66, 2.21, 39.64], [-5.17, 3.61, 39.64], [-5.17, 0.92, 37.53], [-6.66, 2.31, 37.53], [-5.17, 3.71, 37.53], [-6.66, 5.11, 37.53], [-6.66, 2.42, 35.41], [-5.17, 3.81, 35.41], [-6.66, 5.21, 35.41], [-5.17, 1.02, 35.41], [-5.17, 3.91, 33.3], [-6.66, 5.31, 33.3], [-5.17, 1.12, 33.3], [-6.66, 2.52, 33.3], [-6.66, 5.43, 31.23], [-5.18, 1.23, 31.24], [-6.66, 2.62, 31.21], [-5.18, 4.03, 31.24], [-5.18, 1.35, 29.14], [-6.66, 2.74, 29.1], [-5.18, 4.14, 29.15], [-6.66, 5.52, 29.13], [-3.68, 2.85, 27.13], [-5.15, 4.25, 27.11], [-3.68, 0.06, 27.17], [-5.15, 1.44, 27.11], [-9.62, 4.6, 48.1], [-8.14, 0.41, 48.1], [-9.62, 1.81, 48.1], [-8.14, 3.21, 48.1], [-8.14, 0.51, 45.99], [-9.62, 1.91, 45.99], [-8.14, 3.31, 45.99], [-9.62, 4.7, 45.99], [-9.62, 2.01, 43.87], [-8.14, 3.41, 43.87], [-9.62, 4.81, 43.87], [-8.14, 0.61, 43.87], [-8.14, 3.51, 41.76], [-9.62, 4.91, 41.76], [-8.14, 0.71, 41.76], [-9.62, 2.11, 41.76], [-9.62, 5.01, 39.64], [-8.14, 0.82, 39.64], [-9.62, 2.21, 39.64], [-8.14, 3.61, 39.64], [-8.14, 0.92, 37.53], [-9.62, 2.31, 37.53], [-8.14, 3.71, 37.53], [-9.62, 5.11, 37.53], [-9.62, 2.42, 35.41], [-8.14, 3.81, 35.41], [-9.62, 5.21, 35.41], [-8.14, 1.02, 35.41], [-8.14, 3.91, 33.3], [-9.62, 5.31, 33.3], [-8.14, 1.12, 33.3], [-9.62, 2.52, 33.3], [-9.62, 5.43, 31.22], [-8.14, 1.23, 31.23], [-9.62, 2.62, 31.21], [-8.14, 4.03, 31.23], [-8.14, 1.35, 29.1], [-9.62, 2.74, 29.09], [-8.14, 4.13, 29.11], [-9.62, 5.52, 29.12], [-6.63, 2.85, 27.01], [-8.13, 4.25, 27.06], [-6.63, 0.06, 27.15], [-8.13, 1.44, 27.06], [-0.73, 4.6, 48.1], [-11.1, 0.41, 48.1], [-0.73, 1.81, 48.1], [-11.1, 3.21, 48.1], [-11.1, 0.51, 45.99], [-0.73, 1.91, 45.99], [-11.1, 3.31, 45.99], [-0.73, 4.7, 45.99], [-0.73, 2.01, 43.87], [-11.1, 3.41, 43.87], [-0.73, 4.81, 43.87], [-11.1, 0.61, 43.87], [-11.1, 3.51, 41.76], [-0.73, 4.91, 41.76], [-11.1, 0.71, 41.76], [-0.73, 2.11, 41.76], [-0.73, 5.01, 39.64], [-11.1, 0.82, 39.64], [-0.73, 2.21, 39.64], [-11.1, 3.61, 39.64], [-11.1, 0.92, 37.53], [-0.73, 2.31, 37.53], [-11.1, 3.71, 37.53], [-0.73, 5.11, 37.53], [-0.73, 2.42, 35.41], [-11.1, 3.81, 35.41], [-0.73, 5.21, 35.41], [-11.1, 1.02, 35.41], [-11.1, 3.91, 33.3], [-0.73, 5.31, 33.3], [-11.1, 1.12, 33.3], [-0.73, 2.52, 33.3], [-0.72, 5.43, 31.24], [-11.1, 1.23, 31.23], [-0.72, 2.63, 31.23], [-11.1, 4.03, 31.23], [-11.1, 1.35, 29.12], [-0.72, 2.73, 29.11], [-11.1, 4.14, 29.13], [-0.72, 5.52, 29.14], [-9.63, 2.85, 27.0], [-11.12, 4.25, 27.08], [-9.63, 0.06, 27.13], [-11.12, 1.44, 27.08], [-3.69, 4.6, 48.1], [-2.21, 0.41, 48.1], [-3.69, 1.81, 48.1], [-2.21, 3.21, 48.1], [-2.21, 0.51, 45.99], [-3.69, 1.91, 45.99], [-2.21, 3.31, 45.99], [-3.69, 4.7, 45.99], [-3.69, 2.01, 43.87], [-2.21, 3.41, 43.87], [-3.69, 4.81, 43.87], [-2.21, 0.61, 43.87], [-2.21, 3.51, 41.76], [-3.69, 4.91, 41.76], [-2.21, 0.71, 41.76], [-3.69, 2.11, 41.76], [-3.69, 5.01, 39.64], [-2.21, 0.82, 39.64], [-3.69, 2.21, 39.64], [-2.21, 3.61, 39.64], [-2.21, 0.92, 37.53], [-3.69, 2.31, 37.53], [-2.21, 3.71, 37.53], [-3.69, 5.11, 37.53], [-3.69, 2.42, 35.41], [-2.21, 3.81, 35.41], [-3.69, 5.21, 35.41], [-2.21, 1.02, 35.41], [-2.21, 3.91, 33.3], [-3.69, 5.31, 33.3], [-2.21, 1.12, 33.3], [-3.69, 2.52, 33.3], [-3.69, 5.43, 31.24], [-2.21, 1.23, 31.25], [-3.69, 2.63, 31.24], [-2.21, 4.03, 31.25], [-2.21, 1.35, 29.16], [-3.69, 2.73, 29.13], [-2.21, 4.15, 29.17], [-3.69, 5.52, 29.15], [-0.76, 2.85, 27.08], [-2.22, 4.25, 27.14], [-0.75, 0.06, 27.17], [-2.22, 1.44, 27.14]], "largest_force_eV_per_A": 0.038}, "notes_on_the_results": {"warnings": ["Alone, the slab of CrN has states deep in its gap, as a face that isn't fully reconstructed does. Its bare levels, the dipole and the work may therefore be far from a real surface's, and so may the line-up where the crystals hardly bond.", "The joined cell has next to no gap in r²SCAN, so the offsets depend on how the states there are filled.", "The comparison with measurements had no search of the whole zone, and took every spin–orbit shift from r²SCAN, so it doesn't test how the edges of TlBr are found here."]}, "run_times": ["structure search with the learned potential PET-MAD and D3 (218 atoms): 204 s on 16 vCPUs (AMD EPYC).", "r²SCAN+rVV10 potentials and edges of a bulk crystal in our DFT code, 2 runs (2 to 4 atoms): 5 s each on 16 vCPUs (AMD EPYC, Intel Xeon).", "HSE06 band edges of a bulk crystal in our DFT code, 2 runs (2 to 4 atoms): 5 to 26 s each on 16 vCPUs (AMD EPYC, Intel Xeon).", "r²SCAN+rVV10 relaxation of a slab in our DFT code, 2 runs (218 atoms): 829 to 3,629 s each on 60 vCPUs (Intel Xeon).", "r²SCAN+rVV10 single point of a slab in our DFT code (218 atoms): 397 s on 60 vCPUs (Intel Xeon).", "r²SCAN+rVV10 relaxation of a slab in our DFT code, 2 runs (42 to 176 atoms): 34 to 1,365 s each on 16 vCPUs (AMD EPYC, Intel Xeon).", "r²SCAN+rVV10 single point of a slab in our DFT code, 2 runs (42 to 176 atoms): 15 to 252 s each on 16 vCPUs (Intel Xeon).", "HSE06 band edges of TlBr, at listed points and over the zone, in our DFT code (2 atoms): 7 s on 16 vCPUs (AMD EPYC).", "HSE06 band edges of TlBr over the zone, without and with spin–orbit coupling, each started from r²SCAN, in our DFT code (2 atoms): 58 s on 16 vCPUs (Intel Xeon).", "HSE06 band edges of CrN, at listed points and over the zone, in our DFT code (4 atoms): 9 s on 16 vCPUs (AMD EPYC)."]}